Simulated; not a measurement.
{"series": "Adsorption of Cl on the H-ended close-packed faces of group IV", "what_changes": "the crystal", "about": "These values are gathered from the members' own records, and the series may have further members that aren't given here. A pair of members is compared in the methods that have both. The methods disagree on it if two put it in opposite orders, each by more than any stated margin, and it's otherwise too close to tell if one is within that margin. Signs are counted likewise. A percentage is null where the mean size is within the margin. Agreement between methods doesn't show that they're right.", "quantities": [{"quantity": "adsorption energy, in eV", "methods_and_checks": ["Plane-wave PAW DFT, with one adsorbate in a periodic slab's cell. A learned potential proposed the poses, r²SCAN+rVV10 relaxed the best, and the other functionals took its lowest structure, which they relaxed again on metals and left as it was elsewhere, so another form may be lower in them. Each value is for the lowest structure found in which the adsorbate stays whole, counted from the clean slab and the free adsorbate, and is negative for binding. A member that reacted in every start, or in effect in its lowest structure, is missing. Reactions weren't searched for and no barrier was calculated, so a member with no remark on a lower product may be only metastable too. Members can also differ in their cell, as each one's coverage shows, and unlike surfaces in their slab's thickness and in how fully they're ended."], "members": [{"member": "diamond(111), with one H on each top C atom", "note": "1.1 per nm²; no bond to the surface; its class is unchecked against measurements; its own record has a doubt", "r²SCAN+rVV10": -1.21, "rev-vdW-DF2": -1.3, "RPBE-D3": -1.33, "HSE06-D3": -0.79}, {"member": "4H-SiC(000-1), with one H on each top C atom", "note": "1.0 per nm²; no bond to the surface; on a denser k-mesh than usual; this state may have a partly filled band, so its energy may depend more than usual on the coverage; its class is unchecked against measurements; its own record has a doubt", "r²SCAN+rVV10": -1.06, "rev-vdW-DF2": -1.26, "RPBE-D3": -1.24}, {"member": "Si(111), with one H on each top Si atom", "note": "0.9 per nm²; Cl bonded to the surface's Si at 2.12 Å, with 1 Si–Si bond of the slab opened; its class is unchecked against measurements", "r²SCAN+rVV10": -1.58, "rev-vdW-DF2": -1.6, "RPBE-D3": -1.51, "HSE06-D3": -1.57, "ωB97M-V": -1.38}, {"member": "Ge(111), with one H on each top Ge atom", "note": "0.8 per nm²; Cl bonded to the surface's Ge at 2.21 Å, with 1 Ge–Ge bond of the slab opened; the search also met a lower product of a reaction, at -1.62 eV in r²SCAN+rVV10; its class is unchecked against measurements", "r²SCAN+rVV10": -1.43, "rev-vdW-DF2": -1.53, "RPBE-D3": -1.41, "HSE06-D3": -1.38, "ωB97M-V": -1.23}], "agreement": {"margin": 0.05, "all methods": {"on_each_member's_sign": {"agree": 4, "disagree": 0}, "on_each_pair's_order": {"agree": 5, "disagree": 0, "too_close_to_tell": 1}}, "rev-vdW-DF2 against r²SCAN+rVV10": {"on_each_member's_sign": {"agree": 4, "disagree": 0}, "on_each_pair's_order": {"agree": 5, "disagree": 0, "too_close_to_tell": 1}, "mean_difference": -0.103, "mean_absolute_difference_as_percent_of_the_mean_size": 7.8, "mean_absolute_difference_in_changes_between_members_as_percent_of_their_mean_size": 30.9}, "RPBE-D3 against r²SCAN+rVV10": {"on_each_member's_sign": {"agree": 4, "disagree": 0}, "on_each_pair's_order": {"agree": 6, "disagree": 0}, "mean_difference": -0.0525, "mean_absolute_difference_as_percent_of_the_mean_size": 7.4, "mean_absolute_difference_in_changes_between_members_as_percent_of_their_mean_size": 50.0}, "HSE06-D3 against r²SCAN+rVV10": {"on_each_member's_sign": {"agree": 3, "disagree": 0}, "on_each_pair's_order": {"agree": 3, "disagree": 0}, "mean_difference": 0.16, "mean_absolute_difference_as_percent_of_the_mean_size": 11.4, "mean_absolute_difference_in_changes_between_members_as_percent_of_their_mean_size": 110.8}, "ωB97M-V against r²SCAN+rVV10": {"on_each_member's_sign": {"agree": 2, "disagree": 0}, "on_each_pair's_order": {"agree": 1, "disagree": 0}, "mean_difference": 0.2, "mean_absolute_difference_as_percent_of_the_mean_size": 13.3, "mean_absolute_difference_in_changes_between_members_as_percent_of_their_mean_size": 0.0}}}]}